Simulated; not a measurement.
{"formula": "Y2Ti4O11", "space_group": "C2/c", "property": "infrared spectrum", "method": {"name": "r²SCAN, from the harmonic vibrations at Γ and the Born charges", "program": "dft", "known_error": "In our tests of r²SCAN on 200 measured infrared and Raman lines of 41 crystals, half of the frequencies were within 1.6% and nine in ten within 7%, soft ones worst, but no intensity was compared with a measurement."}, "notes": ["By symmetry, the optical modes are 25Ag + 26Bg, seen in Raman spectra alone; and 24Au + 24Bu, seen in infrared spectra alone.", "Only a few kinds of bond are examined in naming a mode's motion, so it may also stretch others.", "The lines are at their harmonic, transverse frequencies. Stability away from Γ wasn't calculated. Intensities are areas, averaged over directions and for a mole of the formula as it's written. A relative one has the largest as 100, and is null where symmetry forbids the line. Brackets give the direction of the field that is absorbed. Only the main shares of the kinetic energy are given.", "The remaining notes are on the crystal's structure and ground state.", "In a wide-gap oxide of Ti, V, Nb, Ta, Mo or W, the gap in r²SCAN is typically 0 to 15% below the measured edge of absorption, by our tests."], "caution": "Some of these results are doubtful; see the notes after them.", "structure": {"cell": {"a": 13.288, "b": 5.041, "c": 12.508, "beta": 109}, "sites": [["Y", "8f", 0.197, 0.0093, 0.095], ["Ti", "8f", 0.0308, 0.4486, 0.9027], ["Ti", "8f", 0.1134, 0.0583, 0.3104], ["O", "4e", 0, 0.3473, 0.25], ["O", "8f", 0.0467, 0.1384, 0.6664], ["O", "8f", 0.0698, 0.3452, 0.0568], ["O", "8f", 0.1398, 0.2682, 0.4442], ["O", "8f", 0.1621, 0.2381, 0.9018], ["O", "8f", 0.2223, 0.1817, 0.2762]], "relaxed_in": "r²SCAN", "starting_structure": "a guess, made by putting other elements into another crystal's structure, and relaxing or resizing it with learned potentials"}, "values": {"infrared_active_lines": 48, "strongest_line_cm-1": 249, "its_intensity_km_per_mol": 2031, "total_intensity_km_per_mol": 22971, "highest_polar_longitudinal_frequency_cm-1": 851, "lines": [{"frequency_cm-1": 80, "symmetry": "Ag", "relative_intensity": null, "raman_active": true, "kinetic_energy": "Y 45%, O 28%, Ti 27%"}, {"frequency_cm-1": 93, "symmetry": "Bu (⊥ b)", "relative_intensity": 0, "raman_active": false, "kinetic_energy": "Y 46%, O 28%, Ti 25%"}, {"frequency_cm-1": 98, "symmetry": "Bg", "relative_intensity": null, "raman_active": true, "kinetic_energy": "Y 55%, Ti 26%, O 19%"}, {"frequency_cm-1": 99, "symmetry": "Au (∥ b)", "relative_intensity": 0, "raman_active": false, "kinetic_energy": "Y 74%"}, {"frequency_cm-1": 113, "symmetry": "Ag", "relative_intensity": null, "raman_active": true, "kinetic_energy": "Y 42%, Ti 41%, O 18%"}, {"frequency_cm-1": 121, "symmetry": "Bg", "relative_intensity": null, "raman_active": true, "kinetic_energy": "Y 74%"}, {"frequency_cm-1": 131, "symmetry": "Au (∥ b)", "relative_intensity": 0, "raman_active": false, "kinetic_energy": "O 48%, Ti 44%"}, {"frequency_cm-1": 137, "symmetry": "Bu (⊥ b)", "relative_intensity": 33, "raman_active": false, "kinetic_energy": "Y 51%, O 44%"}, {"frequency_cm-1": 141, "symmetry": "Ag", "relative_intensity": null, "raman_active": true, "kinetic_energy": "Y 63%, Ti 30%"}, {"frequency_cm-1": 144, "symmetry": "Bu (⊥ b)", "relative_intensity": 4, "raman_active": false, "kinetic_energy": "Y 49%, Ti 37%"}, {"frequency_cm-1": 145, "symmetry": "Bg", "relative_intensity": null, "raman_active": true, "kinetic_energy": "Ti 66%, O 28%"}, {"frequency_cm-1": 155, "symmetry": "Ag", "relative_intensity": null, "raman_active": true, "kinetic_energy": "Y 55%, Ti 37%"}, {"frequency_cm-1": 160, "symmetry": "Bg", "relative_intensity": null, "raman_active": true, "kinetic_energy": "Y 74%"}, {"frequency_cm-1": 169, "symmetry": "Au (∥ b)", "relative_intensity": 19, "raman_active": false, "kinetic_energy": "Y 60%, O 32%"}, {"frequency_cm-1": 171, "symmetry": "Bu (⊥ b)", "relative_intensity": 30, "raman_active": false, "kinetic_energy": "O 74%, Ti 19%"}, {"frequency_cm-1": 171, "symmetry": "Au (∥ b)", "relative_intensity": 2, "raman_active": false, "kinetic_energy": "Y 48%, Ti 39%"}, {"frequency_cm-1": 175, "symmetry": "Bg", "relative_intensity": null, "raman_active": true, "kinetic_energy": "O 46%, Y 34%, Ti 20%"}, {"frequency_cm-1": 182, "symmetry": "Ag", "relative_intensity": null, "raman_active": true, "kinetic_energy": "Ti 56%, Y 25%, O 19%"}, {"frequency_cm-1": 188, "symmetry": "Bg", "relative_intensity": null, "raman_active": true, "kinetic_energy": "Ti 48%, O 44%"}, {"frequency_cm-1": 190, "symmetry": "Ag", "relative_intensity": null, "raman_active": true, "kinetic_energy": "O 91%"}, {"frequency_cm-1": 193, "symmetry": "Bg", "relative_intensity": null, "raman_active": true, "kinetic_energy": "O 58%, Ti 33%"}, {"frequency_cm-1": 196, "symmetry": "Au (∥ b)", "relative_intensity": 5, "raman_active": false, "kinetic_energy": "O 50%, Ti 28%, Y 23%"}, {"frequency_cm-1": 199, "symmetry": "Bu (⊥ b)", "relative_intensity": 3, "raman_active": false, "kinetic_energy": "Ti 46%, O 38%, Y 16%"}, {"frequency_cm-1": 204, "symmetry": "Au (∥ b)", "relative_intensity": 4, "raman_active": false, "kinetic_energy": "O 68%, Ti 18%"}, {"frequency_cm-1": 211, "symmetry": "Ag", "relative_intensity": null, "raman_active": true, "kinetic_energy": "O 80%"}, {"frequency_cm-1": 217, "symmetry": "Bu (⊥ b)", "relative_intensity": 3, "raman_active": false, "kinetic_energy": "Ti 53%, O 44%"}, {"frequency_cm-1": 222, "symmetry": "Au (∥ b)", "relative_intensity": 6, "raman_active": false, "kinetic_energy": "O 61%, Ti 31%"}, {"frequency_cm-1": 225, "symmetry": "Bg", "relative_intensity": null, "raman_active": true, "kinetic_energy": "O 68%, Ti 32%"}, {"frequency_cm-1": 241, "symmetry": "Ag", "relative_intensity": null, "raman_active": true, "kinetic_energy": "O 47%, Ti 33%, Y 20%"}, {"frequency_cm-1": 242, "symmetry": "Au (∥ b)", "relative_intensity": 15, "raman_active": false, "kinetic_energy": "O 58%, Ti 39%"}, {"frequency_cm-1": 246, "symmetry": "Au (∥ b)", "relative_intensity": 94, "raman_active": false, "kinetic_energy": "O 60%, Ti 34%"}, {"frequency_cm-1": 249, "symmetry": "Ag", "relative_intensity": null, "raman_active": true, "kinetic_energy": "O 59%, Ti 24%, Y 16%"}, {"frequency_cm-1": 249, "symmetry": "Bu (⊥ b)", "relative_intensity": 100, "raman_active": false, "kinetic_energy": "Ti 41%, O 36%, Y 23%"}, {"frequency_cm-1": 250, "symmetry": "Bg", "relative_intensity": null, "raman_active": true, "kinetic_energy": "O 50%, Ti 42%"}, {"frequency_cm-1": 270, "symmetry": "Bu (⊥ b)", "relative_intensity": 27, "raman_active": false, "kinetic_energy": "O 57%, Ti 25%, Y 18%"}, {"frequency_cm-1": 287, "symmetry": "Ag", "relative_intensity": null, "raman_active": true, "kinetic_energy": "O 89%"}, {"frequency_cm-1": 288, "symmetry": "Bg", "relative_intensity": null, "raman_active": true, "kinetic_energy": "O 58%, Ti 31%"}, {"frequency_cm-1": 303, "symmetry": "Bu (⊥ b)", "relative_intensity": 4, "raman_active": false, "kinetic_energy": "O 53%, Ti 39%"}, {"frequency_cm-1": 309, "symmetry": "Au (∥ b)", "relative_intensity": 18, "raman_active": false, "kinetic_energy": "O 57%, Ti 38%"}, {"frequency_cm-1": 310, "symmetry": "Bu (⊥ b)", "relative_intensity": 24, "raman_active": false, "kinetic_energy": "O 82%"}, {"frequency_cm-1": 312, "symmetry": "Bg", "relative_intensity": null, "raman_active": true, "kinetic_energy": "O 62%, Ti 34%"}, {"frequency_cm-1": 315, "symmetry": "Ag", "relative_intensity": null, "raman_active": true, "kinetic_energy": "O 67%, Ti 30%", "motion": "stretches Ti–O"}, {"frequency_cm-1": 328, "symmetry": "Bg", "relative_intensity": null, "raman_active": true, "kinetic_energy": "O 80%, Ti 17%"}, {"frequency_cm-1": 329, "symmetry": "Bu (⊥ b)", "relative_intensity": 13, "raman_active": false, "kinetic_energy": "O 84%"}, {"frequency_cm-1": 333, "symmetry": "Au (∥ b)", "relative_intensity": 19, "raman_active": false, "kinetic_energy": "O 89%"}, {"frequency_cm-1": 341, "symmetry": "Au (∥ b)", "relative_intensity": 9, "raman_active": false, "kinetic_energy": "O 52%, Ti 40%"}, {"frequency_cm-1": 342, "symmetry": "Bu (⊥ b)", "relative_intensity": 22, "raman_active": false, "kinetic_energy": "O 82%, Ti 17%"}, {"frequency_cm-1": 344, "symmetry": "Ag", "relative_intensity": null, "raman_active": true, "kinetic_energy": "O 71%, Ti 25%"}, {"frequency_cm-1": 349, "symmetry": "Bg", "relative_intensity": null, "raman_active": true, "kinetic_energy": "O 79%, Ti 17%"}, {"frequency_cm-1": 356, "symmetry": "Bu (⊥ b)", "relative_intensity": 84, "raman_active": false, "kinetic_energy": "O 84%, Ti 16%", "motion": "stretches Ti–O"}, {"frequency_cm-1": 366, "symmetry": "Au (∥ b)", "relative_intensity": 34, "raman_active": false, "kinetic_energy": "O 78%, Ti 21%"}, {"frequency_cm-1": 369, "symmetry": "Ag", "relative_intensity": null, "raman_active": true, "kinetic_energy": "O 61%, Ti 37%"}, {"frequency_cm-1": 369, "symmetry": "Bg", "relative_intensity": null, "raman_active": true, "kinetic_energy": "O 80%, Ti 19%"}, {"frequency_cm-1": 383, "symmetry": "Bu (⊥ b)", "relative_intensity": 41, "raman_active": false, "kinetic_energy": "O 60%, Ti 39%"}, {"frequency_cm-1": 390, "symmetry": "Ag", "relative_intensity": null, "raman_active": true, "kinetic_energy": "O 70%, Ti 30%"}, {"frequency_cm-1": 390, "symmetry": "Bg", "relative_intensity": null, "raman_active": true, "kinetic_energy": "O 58%, Ti 41%", "motion": "stretches Ti–O"}, {"frequency_cm-1": 394, "symmetry": "Au (∥ b)", "relative_intensity": 33, "raman_active": false, "kinetic_energy": "O 70%, Ti 29%"}, {"frequency_cm-1": 414, "symmetry": "Bu (⊥ b)", "relative_intensity": 4, "raman_active": false, "kinetic_energy": "O 82%, Ti 16%", "motion": "stretches Ti–O"}, {"frequency_cm-1": 420, "symmetry": "Ag", "relative_intensity": null, "raman_active": true, "kinetic_energy": "Ti 50%, O 49%", "motion": "stretches Ti–O"}, {"frequency_cm-1": 426, "symmetry": "Bg", "relative_intensity": null, "raman_active": true, "kinetic_energy": "O 67%, Ti 31%"}, {"frequency_cm-1": 431, "symmetry": "Au (∥ b)", "relative_intensity": 11, "raman_active": false, "kinetic_energy": "O 93%", "motion": "stretches Ti–O"}, {"frequency_cm-1": 451, "symmetry": "Au (∥ b)", "relative_intensity": 45, "raman_active": false, "kinetic_energy": "O 87%", "motion": "stretches Ti–O"}, {"frequency_cm-1": 451, "symmetry": "Bg", "relative_intensity": null, "raman_active": true, "kinetic_energy": "O 92%"}, {"frequency_cm-1": 455, "symmetry": "Ag", "relative_intensity": null, "raman_active": true, "kinetic_energy": "O 85%", "motion": "stretches Ti–O"}, {"frequency_cm-1": 457, "symmetry": "Ag", "relative_intensity": null, "raman_active": true, "kinetic_energy": "O 92%", "motion": "stretches Ti–O"}, {"frequency_cm-1": 458, "symmetry": "Bu (⊥ b)", "relative_intensity": 93, "raman_active": false, "kinetic_energy": "O 67%, Ti 32%", "motion": "stretches Ti–O"}, {"frequency_cm-1": 468, "symmetry": "Bu (⊥ b)", "relative_intensity": 24, "raman_active": false, "kinetic_energy": "O 88%"}, {"frequency_cm-1": 472, "symmetry": "Au (∥ b)", "relative_intensity": 6, "raman_active": false, "kinetic_energy": "O 53%, Ti 44%"}, {"frequency_cm-1": 474, "symmetry": "Bg", "relative_intensity": null, "raman_active": true, "kinetic_energy": "O 89%"}, {"frequency_cm-1": 475, "symmetry": "Ag", "relative_intensity": null, "raman_active": true, "kinetic_energy": "O 69%, Ti 30%"}, {"frequency_cm-1": 489, "symmetry": "Ag", "relative_intensity": null, "raman_active": true, "kinetic_energy": "O 76%, Ti 24%", "motion": "stretches Ti–O"}, {"frequency_cm-1": 491, "symmetry": "Bg", "relative_intensity": null, "raman_active": true, "kinetic_energy": "O 95%", "motion": "stretches Ti–O"}, {"frequency_cm-1": 506, "symmetry": "Au (∥ b)", "relative_intensity": 62, "raman_active": false, "kinetic_energy": "O 90%", "motion": "stretches Ti–O"}, {"frequency_cm-1": 512, "symmetry": "Ag", "relative_intensity": null, "raman_active": true, "kinetic_energy": "O 93%", "motion": "stretches Ti–O"}, {"frequency_cm-1": 516, "symmetry": "Au (∥ b)", "relative_intensity": 5, "raman_active": false, "kinetic_energy": "O 88%", "motion": "stretches Ti–O"}, {"frequency_cm-1": 517, "symmetry": "Bu (⊥ b)", "relative_intensity": 13, "raman_active": false, "kinetic_energy": "O 91%", "motion": "stretches Ti–O"}, {"frequency_cm-1": 528, "symmetry": "Bu (⊥ b)", "relative_intensity": 22, "raman_active": false, "kinetic_energy": "O 91%", "motion": "stretches Ti–O"}, {"frequency_cm-1": 529, "symmetry": "Bg", "relative_intensity": null, "raman_active": true, "kinetic_energy": "O 89%", "motion": "stretches Ti–O"}, {"frequency_cm-1": 577, "symmetry": "Bu (⊥ b)", "relative_intensity": 48, "raman_active": false, "kinetic_energy": "O 79%, Ti 21%", "motion": "stretches Ti–O"}, {"frequency_cm-1": 588, "symmetry": "Au (∥ b)", "relative_intensity": 10, "raman_active": false, "kinetic_energy": "O 69%, Ti 30%", "motion": "stretches Ti–O"}, {"frequency_cm-1": 589, "symmetry": "Bg", "relative_intensity": null, "raman_active": true, "kinetic_energy": "O 78%, Ti 21%", "motion": "stretches Ti–O"}, {"frequency_cm-1": 590, "symmetry": "Ag", "relative_intensity": null, "raman_active": true, "kinetic_energy": "O 83%, Ti 16%", "motion": "stretches Ti–O"}, {"frequency_cm-1": 607, "symmetry": "Bg", "relative_intensity": null, "raman_active": true, "kinetic_energy": "O 90%", "motion": "stretches Ti–O"}, {"frequency_cm-1": 622, "symmetry": "Au (∥ b)", "relative_intensity": 17, "raman_active": false, "kinetic_energy": "O 93%", "motion": "stretches Ti–O"}, {"frequency_cm-1": 623, "symmetry": "Bu (⊥ b)", "relative_intensity": 10, "raman_active": false, "kinetic_energy": "O 92%", "motion": "stretches Ti–O"}, {"frequency_cm-1": 626, "symmetry": "Ag", "relative_intensity": null, "raman_active": true, "kinetic_energy": "O 81%, Ti 19%", "motion": "stretches Ti–O"}, {"frequency_cm-1": 649, "symmetry": "Bg", "relative_intensity": null, "raman_active": true, "kinetic_energy": "O 81%, Ti 18%", "motion": "stretches Ti–O"}, {"frequency_cm-1": 670, "symmetry": "Bu (⊥ b)", "relative_intensity": 60, "raman_active": false, "kinetic_energy": "O 86%", "motion": "stretches Ti–O"}, {"frequency_cm-1": 689, "symmetry": "Ag", "relative_intensity": null, "raman_active": true, "kinetic_energy": "O 87%", "motion": "stretches Ti–O"}, {"frequency_cm-1": 704, "symmetry": "Bg", "relative_intensity": null, "raman_active": true, "kinetic_energy": "O 95%", "motion": "stretches Ti–O"}, {"frequency_cm-1": 725, "symmetry": "Au (∥ b)", "relative_intensity": 5, "raman_active": false, "kinetic_energy": "O 80%, Ti 18%", "motion": "stretches Ti–O"}, {"frequency_cm-1": 733, "symmetry": "Bu (⊥ b)", "relative_intensity": 7, "raman_active": false, "kinetic_energy": "O 92%", "motion": "stretches Ti–O"}, {"frequency_cm-1": 741, "symmetry": "Ag", "relative_intensity": null, "raman_active": true, "kinetic_energy": "O 94%", "motion": "stretches Ti–O"}, {"frequency_cm-1": 746, "symmetry": "Au (∥ b)", "relative_intensity": 10, "raman_active": false, "kinetic_energy": "O 88%", "motion": "stretches Ti–O"}, {"frequency_cm-1": 757, "symmetry": "Bg", "relative_intensity": null, "raman_active": true, "kinetic_energy": "O 84%, Ti 15%", "motion": "stretches Ti–O"}, {"frequency_cm-1": 784, "symmetry": "Bu (⊥ b)", "relative_intensity": 29, "raman_active": false, "kinetic_energy": "O 87%", "motion": "stretches Ti–O"}, {"frequency_cm-1": 789, "symmetry": "Bg", "relative_intensity": null, "raman_active": true, "kinetic_energy": "O 83%, Ti 17%", "motion": "stretches Ti–O"}, {"frequency_cm-1": 823, "symmetry": "Ag", "relative_intensity": null, "raman_active": true, "kinetic_energy": "O 78%, Ti 22%", "motion": "stretches Ti–O"}, {"frequency_cm-1": 827, "symmetry": "Au (∥ b)", "relative_intensity": 2, "raman_active": false, "kinetic_energy": "O 78%, Ti 22%", "motion": "stretches Ti–O"}]}, "ground_state": {"method": "r²SCAN", "program": "dft", "energy_above_hull_meV_per_atom": 3, "magnetic_order": "none"}, "notes_on_the_results": {"notes": ["The second strongest line, at 246 cm⁻¹, is 94% as strong as the strongest, so a small error could make them change places.", "The Born charges, as means over directions and each element's atoms, are 4.19 for Y, 4.96 for Ti and −2.57 for O. A line's dipole needn't follow from the mean Born charges, since their principal values run from 3.74 to 6.33 for Ti and from −4.74 to −1.00 for O."]}, "run_times": {"this_property": ["r²SCAN DFPT Γ-point phonons, permittivity and Born charges with their ground state (34 atoms, 30 k-points, further k-points of its own for the field's response): 2.4 min on 16 vCPUs (AMD EPYC)."]}}